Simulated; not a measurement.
{"formula": "BaAcAg4", "space_group": "P6/mmm", "property": "Bader charges", "method": {"name": "r²SCAN, with Bader's analysis of the density", "program": "our DFT code", "known_error": "In our tests on over 100 crystals, our DFT code's and VASP's mean charges of an element differed by 0.01 e in the median, and by about 0.3 e at most, in perchlorates, where our DFT code's match a calculation with all the electrons."}, "notes": ["A Bader charge is not an oxidation state: in a salt it's usually smaller, and in an alloy it also counts how the atoms share the space.", "Our own script averages the atoms' charges, and gives any maximum of the density on a bond between two like atoms of a non-metal or metalloid to those atoms.", "Electrons between the atoms, as in an electride, count as an atom's unless the density has a maximum there.", "The values leave out spin–orbit coupling."], "values": {"mean_charges_e": {"Ba": 1.27, "Ac": 1.66, "Ag": -0.73}, "mean_basin_volumes_Å3": {"Ba": 30.0, "Ac": 27.1, "Ag": 28.6}}, "structure": {"cell": {"a": 4.844, "c": 8.441}, "sites": [["Ba", "1a", 0, 0, 0], ["Ac", "1b", 0, 0, 0.5], ["Ag", "4h", "1/3", "2/3", 0.2732]], "relaxed_in": "r²SCAN", "starting_structure": "a guess, made by putting other elements into another crystal's structure, and relaxing or resizing it with learned potentials"}, "ground_state": {"method": "r²SCAN", "program": "our DFT code", "energy_above_hull_meV_per_atom": 2, "magnetic_order": "none"}, "run_times": {"this_property": ["Our DFT code, r²SCAN single point with Bader charges (6 atoms, 600 k-points): 27 s on 4 vCPUs (Intel Xeon)."]}}